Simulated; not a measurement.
{"formula": "Ti4RhPt3", "space_group": "Pm", "property": "Bader charges", "method": {"name": "r²SCAN, with Bader's analysis of the density", "program": "our DFT code", "known_error": "In our tests on over 100 crystals, our DFT code's and VASP's mean charges of an element differed by 0.01 e in the median, and by about 0.3 e at most, in perchlorates, where our DFT code's match a calculation with all the electrons."}, "notes": ["Sites are numbered by element in the order of the structure's list, and are given only where an element's atoms differ by 0.05 e or more.", "A Bader charge is not an oxidation state: in a salt it's usually smaller, and in an alloy it also counts how the atoms share the space.", "Our own script averages the atoms' charges, and gives any maximum of the density on a bond between two like atoms of a non-metal or metalloid to those atoms.", "Electrons between the atoms, as in an electride, count as an atom's unless the density has a maximum there.", "The values leave out spin–orbit coupling."], "structure": {"cell": {"a": 5.273, "b": 4.3, "c": 5.591, "beta": 90.13}, "sites": [["Ti", "1a", 0, 0, 0], ["Ti", "1a", 0.2223, 0, 0.5034], ["Ti", "1b", 0.4999, 0.5, 0.8188], ["Ti", "1b", 0.7203, 0.5, 0.3281], ["Rh", "1a", 0.6845, 0, 0.609], ["Pt", "1a", 0.5283, 0, 0.1099], ["Pt", "1b", 0.0182, 0.5, 0.7125], ["Pt", "1b", 0.1991, 0.5, 0.2125]], "relaxed_in": "r²SCAN", "starting_structure": "a guess, made by putting other elements into another crystal's structure, and relaxing or resizing it with learned potentials"}, "values": {"mean_charges_e": {"Ti": 1.54, "Rh": -1.27, "Pt": -1.63}, "charges_of_unlike_sites_e": {"Pt1": -1.64, "Pt2": -1.69, "Pt3": -1.55}, "mean_basin_volumes_Å3": {"Ti": 9.7, "Rh": 20.2, "Pt": 22.6}}, "ground_state": {"method": "r²SCAN", "program": "our DFT code", "energy_above_hull_meV_per_atom": 9, "magnetic_order": "none"}, "run_times": {"this_property": ["Our DFT code, r²SCAN single point with Bader charges (8 atoms, 672 k-points): 24 s on 16 vCPUs (AMD EPYC)."]}}